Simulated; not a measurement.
{"material": "Pbcn FeAl₃Si₂(001) on Fm-3m BaO(100)", "family": "metals on semiconductors and insulators", "design": {"substrate": "BaO", "film": "FeAl3Si2", "fit": 1}, "method": "One abrupt interface between two stoichiometric slabs in vacuum, at 0 K, with the film strained to the substrate. Indices are on the axes of each space group's standard setting. Each crystal was relaxed beforehand in r²SCAN+rVV10 in VASP. The learned potential PET-MAD ranked its faces and endings, and with D3 chose the arrangement, and but for magnetic metals and some other magnets set the film's thinning and inner displacements and each slab's far face, which DFT holds as they are. r²SCAN+rVV10 in our DFT code (PAW, 480 eV, dipole correction) relaxed up to 6 Å on each side of the interface, and the same atoms of each slab alone, for up to three pairs of endings. The values are those of the pair with the highest work of separation less the cost of its two cuts, which is the potential's less what the bare slabs gain in DFT. Band edges are those of the unstrained bulk crystals in HSE06, plus any spin–orbit shift from r²SCAN in VASP, lined up by the atoms' potentials in each slab's middle, and followed to the interface along any field there.", "check_against_measurements": {"summary": "The barriers were compared with published measurements on 249 pairs, whatever face was measured and with a pair's two barriers related by its measured gap, and were 0.45 eV off for electrons and 0.53 for holes (root mean square), with the largest misses on wide gaps. Their differences between two substrates under one metal beat predicting none, though for electrons only narrowly without the gaps of over 5 eV, but those between two metals on one substrate didn't: they were 0.44 eV off against 0.38, though 70% of those measured at 0.2 eV or more had the right sign. The works were compared with those of 62 pairs, mostly from liquid drops on ceramics or glass and then raised by 28% (the median by which the solid metals' calculated surface energies exceed their liquids' measured surface tensions), and were 0.76 J/m² too high on average, most of all on nitrides, SiC and diamond, and their differences were worse than predicting none (1.04 against 0.54 J/m²). The dipole is unchecked. Where two metals' barriers were calculated to differ by 0.65 eV or more, the measured difference was typically a third of that, so a ranking of metals is the calculation's, and may not hold in real contacts. The 25 electron barriers that were calculated at 0.6 eV or less, with 1.5 eV or more for holes, were 0.5 eV too low on average. About a fifth of the library was added after this comparison: most of its magnets, ordered alloys and semimetals, every crystal of over 24 atoms, and those with Pr, Nd or a noble gas. Eleven electron barriers with those metals, seven of them Cr's, were then 0.77 eV off, or 0.43 without Cr on BN, which was 2.2 eV too low. Three more were stopped unfinished.", "properties": {"electron barrier": {"bar": "missed, with an error in a change of substrate of 0.63 eV, against a bar of 0.40 and 1.31 for predicting no change", "least_change_taken_as_resolved": "0.65 eV"}, "hole barrier": {"bar": "missed, with an error in a change of substrate of 0.80 eV, against a bar of 0.40 and 1.71 for predicting no change", "least_change_taken_as_resolved": "0.8 eV"}}, "failed": {"a barrier's change between two metals on one substrate": "an error of 0.44 eV, against a bar of 0.40 and 0.38 for predicting no change", "work of separation": "an error in a change of 1.04 J/m², against a bar of 0.45 and 0.54 for predicting no change"}}, "known_limit": "Against measurements of liquid metals on crystals with a gap, this method's works of separation did worse than predicting no change. They are those of ideal, clean faces, and can be many times the measured ones, above all on diamond, SiC and nitrides. Our DFT code often warns that a k-mesh, which is shifted off Γ, lacks the crystal's symmetry. For 107 bulk crystals with that warning, the HSE06 gaps were within 0.1 eV of VASP's. Its effect on the slabs is untested.", "warnings": ["Nothing tests how far the two crystals would react in time, or whether this interface could be grown. Other faces, endings or oxygen contents can give very different values."], "caution": "Some of these results are doubtful; see the notes after them.", "substrate": {"formula": "BaO", "space_group": "Fm-3m", "lattice_lengths_A": [5.516, 5.516, 5.516], "face": "(100)", "cells_in_the_ending": 1, "outer_planes_before_relaxing": "BaO, BaO at 2.8 Å", "on_the_relaxed_bare_face": "each element's outermost atom lies at a depth of 0.0 Å for Ba and 0.1 Å for O", "hse06_gap_eV": 3.23, "r2scan_rvv10_gap_without_spin_orbit_coupling_eV": 2.27, "spin_orbit_coupling_included": true, "bare_ionisation_energy_eV": 4.07, "bare_electron_affinity_eV": 0.84}, "film": {"formula": "FeAl3Si2", "space_group": "Pbcn", "lattice_lengths_A": [6.012, 6.014, 9.382], "face": "(001)", "cells_in_the_ending": 1, "outer_planes_before_relaxing": "Al, Al₂Si₂ at 1.4 Å, Fe₂ at 2.3 Å (the cut goes through a plane of Al₂, and leaves it partly filled, with Al)", "on_the_relaxed_bare_face": "each element's outermost atom lies at a depth of 0.0 Å for Al, 1.5 Å for Si and 2.3 Å for Fe", "note": "The lattice lengths are the unstrained crystal's, and the bare levels the strained film's.", "bare_work_function_eV": 4.28}, "fit": "2 cells of FeAl₃Si₂(001) on 5 of BaO(100), with [1-10] along [01-3], in 76.1 Å² and 142 atoms; the film is strained by +2.6% and +2.6% in the plane and −0.8% along its normal", "values": {"electron_barrier_eV": 0.83, "hole_barrier_eV": 2.4, "work_of_separation_J_per_m2": 1.4, "shortest_distance_across_A": 1.75, "interface_dipole_eV": 2.61}, "standard_errors": {}, "definitions": {"electron_barrier_eV": "The substrate's conduction edge less the Fermi level.", "hole_barrier_eV": "The Fermi level less the substrate's valence edge.", "work_of_separation_J_per_m2": "The energy to part the interface into two relaxed slabs, with the film still strained.", "shortest_distance_across_A": "The shortest distance between an atom of the substrate and one of the film.", "interface_dipole_eV": "How far joining raises the film's levels against the substrate's, from where a common vacuum level puts them."}, "search": ["the learned potential PET-MAD, with D3's dispersion, relaxed 48 placings of 3 pairs of endings, and has a work of separation of 1.58 J/m² for this one", "BaO ends, before relaxing and in one cell of its face, in BaO, BaO at 2.8 Å", "FeAl₃Si₂ ends, before relaxing and in one cell of its face, in Al, Al₂Si₂ at 1.4 Å, Fe₂ at 2.3 Å (the cut goes through a plane of Al₂, and leaves it partly filled, with Al)"], "other_endings": ["in the same DFT with FeAl₃Si₂ ending in Al₂, Al₂Si₂ at 1.4 Å, Fe₂ at 2.3 Å, which ranks 0.09 J/m² behind: electron barrier 0.73 eV, hole barrier 2.49 eV, dipole +2.87 eV and work of separation 1.25 J/m², with a bare work function of 4.44 eV for FeAl₃Si₂ and Al–O nearest across (its joined cell's furthest atom, of Al, moved 1.63 Å; less sure, for a rearranged joined cell and the start of a reaction or of mixing)", "in the same DFT with FeAl₃Si₂ ending in Al₂Si₂, Fe₂ at 1.1 Å, Al₂Si₂ at 2.0 Å, which ranks 0.27 J/m² behind: electron barrier 0.54 eV, hole barrier 2.68 eV, dipole +3.00 eV and work of separation 1.09 J/m², with a bare work function of 4.38 eV for FeAl₃Si₂ and Al–O nearest across (its joined cell's furthest atom, of Al, moved 1.17 Å)"], "bonding": "shortest distance across 1.75 Å (Al–O, the film's atom first); contacts within 1.17 times their covalent radii and 0.7 Å of both atoms' shortest: Al–O 2.6 per nm² at 1.75 Å, Al–Ba 3.9 per nm² at 3.46–3.67 Å, Si–Ba 5.3 per nm² at 3.59–3.77 Å", "structure": {"cell_A": [[3.901, 7.801, 0.0], [-7.801, 3.901, 0.0], [0.0, 0.0, 46.08]], "symbols": "Ba O Ba O Ba O Ba O Ba O Ba O Ba O Ba O Ba O Ba O Ba O Ba O Ba O Ba O Ba O Ba O Ba O Ba O Ba O Ba O Ba O Ba O Ba O Ba O Ba O Ba O Ba O Ba O Ba O Ba O Ba O Ba O Ba O Ba O Ba O Al Al Al Si Si Fe Fe Si Si Al Al Al Al Al Al Si Si Fe Fe Si Si Al Al Al Al Al Al Si Si Fe Fe Si Si Al Al Al Al Al Al Si Si Fe Fe Si Si Al Al Al Al Al Al Si Si Fe Fe Si Si Al Al Al Al Al Al Si Si Fe Fe Si Si Al Al Al", "substrate_atoms": 70, "positions_from_the_learned_potential_A": [[-3.9, 7.8, 6.85], [-1.96, 5.84, 6.99], [-1.95, 5.85, 9.58], [-3.91, 7.81, 9.52], [-3.9, 7.8, 12.36], [-1.95, 5.85, 12.36], [-1.95, 5.85, 15.12], [-3.9, 7.8, 15.12], [-3.9, 7.8, 17.88], [-1.95, 5.85, 17.88], [-1.94, 5.84, 20.61], [-3.94, 7.84, 20.68], [-3.97, 4.07, 23.57], [-1.96, 5.85, 23.19], [-3.9, 11.7, 6.85], [-1.96, 9.74, 6.99], [-1.95, 9.76, 9.58], [-0.01, 0.0, 9.52], [-3.9, 11.7, 12.36], [-1.95, 9.75, 12.36], [-1.95, 9.75, 15.12], [-3.9, 11.7, 15.12], [-3.9, 11.7, 17.88], [-1.95, 9.75, 17.88], [-1.91, 9.74, 20.64], [3.85, 7.79, 20.75], [-3.87, 7.69, 23.35], [-1.94, 9.73, 23.2], [-0.0, 3.9, 6.85], [-5.86, 5.84, 6.99], [-5.85, 5.85, 9.58], [-0.01, 3.9, 9.52], [-0.0, 3.9, 12.36], [-5.85, 5.85, 12.36], [-5.85, 5.85, 15.12], [-0.0, 3.9, 15.12], [-0.0, 3.9, 17.88], [-5.85, 5.85, 17.88], [-5.85, 5.82, 20.57], [0.01, 3.93, 20.71], [-7.53, 3.88, 23.5], [-5.84, 5.85, 23.12], [-0.0, 7.8, 6.85], [1.95, 5.84, 6.99], [1.95, 5.85, 9.58], [-0.01, 7.81, 9.52], [-0.0, 7.8, 12.36], [1.95, 5.85, 12.36], [1.95, 5.85, 15.12], [-0.0, 7.8, 15.12], [-0.0, 7.8, 17.88], [1.95, 5.85, 17.88], [1.97, 5.9, 20.65], [0.06, 7.79, 20.72], [0.06, 3.93, 23.32], [2.04, 5.83, 23.7], [-3.9, 3.9, 6.85], [-1.96, 1.94, 6.99], [-1.95, 1.95, 9.58], [-3.91, 3.9, 9.52], [-3.9, 3.9, 12.36], [-1.95, 1.95, 12.36], [-1.95, 1.95, 15.12], [-3.9, 3.9, 15.12], [-3.9, 3.9, 17.88], [-1.95, 1.95, 17.88], [-2.0, 1.93, 20.7], [-3.87, 3.89, 20.7], [-0.3, 7.8, 23.68], [-1.99, 2.01, 23.46], [2.85, 5.87, 39.23], [0.88, 7.65, 37.99], [0.7, 4.29, 38.0], [-3.68, 7.99, 37.76], [-3.55, 11.41, 37.72], [-1.43, 7.8, 36.94], [2.47, 5.86, 36.87], [0.24, 6.13, 36.04], [-5.62, 7.45, 36.07], [-2.92, 9.59, 35.9], [2.58, 8.16, 35.87], [-1.38, 7.71, 34.63], [2.55, 5.75, 34.59], [0.15, 5.83, 33.35], [-5.39, 7.25, 33.35], [-2.99, 9.31, 33.17], [2.82, 8.01, 33.18], [0.59, 1.79, 32.29], [2.54, 5.69, 32.29], [0.92, 7.36, 31.41], [0.87, 4.11, 31.41], [-3.75, 7.78, 31.23], [-3.44, 11.15, 31.24], [2.51, 5.75, 29.99], [-1.4, 7.71, 29.96], [0.99, 7.64, 28.75], [0.73, 4.28, 28.67], [-3.72, 8.08, 28.52], [-3.58, 11.31, 28.61], [-1.4, 7.82, 27.65], [2.52, 5.86, 27.71], [0.06, 6.18, 26.85], [-5.62, 7.35, 26.7], [-2.91, 9.57, 26.62], [2.75, 8.09, 26.78], [2.07, 5.69, 25.44], [-3.0, 3.92, 39.23], [-4.97, 5.7, 37.99], [-1.25, 10.14, 38.0], [-1.73, 2.14, 37.76], [-1.6, 5.56, 37.72], [0.52, 1.95, 36.94], [-3.38, 3.91, 36.87], [-5.61, 4.18, 36.04], [0.24, 9.4, 36.07], [-0.97, 3.74, 35.9], [-3.27, 6.21, 35.87], [0.57, 1.85, 34.63], [-3.31, 3.8, 34.59], [-5.7, 3.87, 33.35], [0.46, 9.2, 33.35], [-1.04, 3.46, 33.17], [-3.03, 6.06, 33.18], [-1.36, 7.64, 32.29], [-3.31, 3.74, 32.29], [-4.93, 5.41, 31.41], [-1.08, 9.96, 31.41], [-1.8, 1.93, 31.23], [-1.49, 5.3, 31.24], [-3.33, 3.81, 29.96], [0.57, 1.88, 29.97], [-4.86, 5.72, 28.71], [-1.3, 10.14, 28.76], [-1.75, 2.22, 28.52], [-1.71, 5.48, 28.54], [0.57, 1.94, 27.67], [-3.4, 3.9, 27.65], [-5.69, 4.16, 26.88], [0.16, 9.39, 26.87], [-0.96, 3.82, 26.67], [-3.19, 6.28, 26.68], [-1.96, 2.05, 25.19]], "relaxed_positions_A": [[-3.9, 7.8, 6.85], [-1.96, 5.84, 6.99], [-1.95, 5.85, 9.58], [-3.91, 7.81, 9.52], [-3.9, 7.8, 12.36], [-1.95, 5.85, 12.36], [-1.95, 5.85, 15.12], [-3.9, 7.8, 15.12], [-3.9, 7.8, 17.88], [-1.95, 5.85, 17.88], [-1.96, 5.84, 20.61], [-3.97, 7.82, 20.67], [-4.02, 4.07, 23.54], [-2.02, 5.83, 23.16], [-3.9, 11.7, 6.85], [-1.96, 9.74, 6.99], [-1.95, 9.76, 9.58], [-0.01, 0.0, 9.52], [-3.9, 11.7, 12.36], [-1.95, 9.75, 12.36], [-1.95, 9.75, 15.12], [-3.9, 11.7, 15.12], [-3.9, 11.7, 17.88], [-1.95, 9.75, 17.88], [-1.92, 9.72, 20.64], [3.83, 7.77, 20.73], [-3.91, 7.67, 23.36], [-2.04, 9.69, 23.18], [-0.0, 3.9, 6.85], [-5.86, 5.84, 6.99], [-5.85, 5.85, 9.58], [-0.01, 3.9, 9.52], [0.0, 3.9, 12.36], [-5.85, 5.85, 12.36], [-5.85, 5.85, 15.12], [0.0, 3.9, 15.12], [0.0, 3.9, 17.88], [-5.85, 5.85, 17.88], [-5.87, 5.83, 20.56], [-0.01, 3.91, 20.67], [-7.6, 3.86, 23.46], [-5.92, 5.84, 23.08], [-0.0, 7.8, 6.85], [1.95, 5.84, 6.99], [1.95, 5.85, 9.58], [-0.01, 7.81, 9.52], [0.0, 7.8, 12.36], [1.95, 5.85, 12.36], [1.95, 5.85, 15.12], [0.0, 7.8, 15.12], [0.0, 7.8, 17.88], [1.95, 5.85, 17.88], [1.94, 5.89, 20.68], [0.02, 7.77, 20.66], [0.03, 3.91, 23.33], [1.98, 5.87, 23.72], [-3.9, 3.9, 6.85], [-1.96, 1.94, 6.99], [-1.95, 1.95, 9.58], [-3.91, 3.9, 9.52], [-3.9, 3.9, 12.36], [-1.95, 1.95, 12.36], [-1.95, 1.95, 15.12], [-3.9, 3.9, 15.12], [-3.9, 3.9, 17.88], [-1.95, 1.95, 17.88], [-2.02, 1.93, 20.72], [-3.91, 3.88, 20.69], [-0.35, 7.79, 23.75], [-2.14, 1.95, 23.42], [2.96, 5.91, 39.28], [0.99, 7.69, 38.04], [0.81, 4.32, 38.05], [-3.57, 8.03, 37.82], [-3.44, 11.45, 37.78], [-1.32, 7.84, 37.0], [2.58, 5.9, 36.93], [0.35, 6.16, 36.1], [-5.51, 7.49, 36.13], [-2.81, 9.63, 35.96], [2.69, 8.2, 35.92], [-1.27, 7.74, 34.69], [2.65, 5.79, 34.65], [0.26, 5.86, 33.4], [-5.28, 7.29, 33.4], [-2.88, 9.35, 33.23], [2.93, 8.04, 33.23], [0.7, 1.83, 32.35], [2.65, 5.73, 32.35], [1.03, 7.4, 31.47], [0.98, 4.14, 31.46], [-3.64, 7.82, 31.29], [-3.34, 11.19, 31.29], [2.61, 5.8, 30.03], [-1.3, 7.74, 30.01], [1.07, 7.7, 28.77], [0.95, 4.24, 28.69], [-3.64, 8.08, 28.6], [-3.52, 11.35, 28.67], [-1.33, 7.85, 27.7], [2.61, 5.9, 27.72], [0.13, 6.15, 26.98], [-5.62, 7.3, 26.59], [-2.84, 9.59, 26.7], [2.86, 8.17, 26.8], [2.02, 5.61, 25.46], [-2.89, 3.96, 39.28], [-4.86, 5.74, 38.04], [-1.14, 10.17, 38.05], [-1.62, 2.18, 37.82], [-1.49, 5.6, 37.78], [0.63, 1.99, 37.0], [-3.27, 3.95, 36.93], [-5.5, 4.21, 36.1], [0.34, 9.44, 36.13], [-0.86, 3.77, 35.96], [-3.16, 6.25, 35.92], [0.68, 1.89, 34.69], [-3.2, 3.84, 34.65], [-5.59, 3.91, 33.4], [0.57, 9.24, 33.4], [-0.93, 3.5, 33.23], [-2.92, 6.09, 33.23], [-1.25, 7.68, 32.35], [-3.2, 3.78, 32.35], [-4.82, 5.45, 31.47], [-0.97, 9.99, 31.46], [-1.69, 1.97, 31.29], [-1.39, 5.34, 31.29], [-3.24, 3.82, 30.01], [0.68, 1.92, 30.03], [-4.78, 5.75, 28.77], [-1.23, 10.16, 28.85], [-1.67, 2.23, 28.54], [-1.68, 5.49, 28.54], [0.67, 1.94, 27.75], [-3.33, 3.91, 27.71], [-5.63, 4.17, 26.95], [0.12, 9.49, 26.88], [-0.83, 3.74, 26.68], [-3.17, 6.35, 26.71], [-2.01, 2.08, 25.16]], "largest_force_eV_per_A": 0.079}, "notes_on_the_results": {"warnings": ["The joined cell has rearranged, moving an atom of Al in FeAl₃Si₂ by 2.2 Å, and another search could end elsewhere.", "The crystals have begun to react or mix, and the values include that. These atoms have lost at least half of their shortest bonds to their own crystal, and are bonded to the other: 1 Al of FeAl₃Si₂ (from Fe to O).", "Alone, the slab of FeAl₃Si₂ has rearranged, moving an atom of Al by 1.4 Å. Its bare levels are that slab's, and the work is measured against it."]}, "run_times": ["structure search with the learned potential PET-MAD and D3 (142 atoms): 425 s on 16 vCPUs (AMD EPYC).", "r²SCAN+rVV10 potentials and edges of a bulk crystal in our DFT code (2 atoms): 4 s on 16 vCPUs (AMD EPYC).", "HSE06 band edges of a bulk crystal in our DFT code (2 atoms): 5 s on 16 vCPUs (AMD EPYC).", "r²SCAN+rVV10 relaxation of a slab in our DFT code, 7 runs (70 to 142 atoms): 33 to 876 s each on 16 vCPUs (AMD EPYC, Intel Xeon).", "r²SCAN+rVV10 single point of a slab in our DFT code, 7 runs (70 to 142 atoms): 31 to 422 s each on 16 vCPUs (AMD EPYC, Intel Xeon)."]}